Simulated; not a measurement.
{"formula": "Ba3Rh2MoO9", "space_group": "P6_3/mmc", "property": "orbital make-up of the electronic states", "method": {"name": "r²SCAN, with Löwdin's projections of the states", "program": "our DFT code", "known_error": "In our tests on 61 crystals, our DFT code and VASP agreed within 0.05 eV on a centre and 1 point on a share nine times in ten, but another choice of orbitals often changes a share by 10 to 60% of itself, and typically moves a centre by 0.1 eV, or by 0.3 for an early metal's d and 0.7 for a metal's p."}, "notes": ["Our DFT code projects the states on free atoms' orbitals, made orthogonal by Löwdin's method, and our own script averages over energy, so counts and shares are approximate.", "A shell's centre is the mean energy of the middle 80% of its filled states, over all its element's atoms, and its marks are the means around their 10% and 90% points. Its count includes its share of the bonds, so a formally empty shell has one too.", "What a shell has below the lowest energy that is counted, as in the 2s bands of N, O and F, is left out, so its count can be short.", "Energies are from the valence-band top, and states are counted down to −12 eV, or −17 for Ba 5p. A shell may have gaps between its marks, so its centre is a mean and needn't be a level. Weight in a distant band can pull a mark far out, and the centre too.", "The shares of the highest filled and the lowest empty state are means over any states that are degenerate with them. Those within 0.3 eV can differ, since a flatter band nearby can outweigh that state.", "The rest of the states lies in shells that aren't named, such as most elements' outer s, or in no orbital, as between the atoms. Most metals' empty p shells aren't projected on, so their neighbours' counts and shares take in part of that weight.", "The empty d shell of Ba is projected on for the shares, and not for the counts.", "The d shell of Ba is wide enough to take in part of the neighbours' states, so its weight in the filled states can be too high.", "These states are calculated without spin–orbit coupling, which would split Ba 5p.", "The remaining notes are on the crystal's structure and ground state.", "In our tests on compounds of Rh, Ir, Pd, Pt or Au with oxygen or a halogen, the gap in r²SCAN was typically 30 to 50% narrower than HSE06's, which may itself be too wide."], "values": {"filled_shells": {"Ba 5p": {"electrons_per_atom": 5.9, "centre_eV": -12.05, "lower_mark_eV": -12.4, "upper_mark_eV": -10.6}, "Rh 4d": {"electrons_per_atom": 7.2, "centre_eV": -2.79, "lower_mark_eV": -6.0, "upper_mark_eV": -0.3}, "Mo 4d": {"electrons_per_atom": 3.5, "centre_eV": -5.69, "lower_mark_eV": -7.1, "upper_mark_eV": -2.3}, "O 2p": {"electrons_per_atom": 5.0, "centre_eV": -3.87, "lower_mark_eV": -6.3, "upper_mark_eV": -1.6}}, "shares_within_0.3_eV_of_the_valence_band_top_percent": {"Rh 4d": 59, "O 2p": 37, "Ba 5d": 2, "Mo 4d": 1, "the rest": 2}, "shares_within_0.3_eV_of_the_conduction_band_bottom_percent": {"Mo 4d": 53, "O 2p": 30, "Rh 4d": 7, "Ba 5d": 5, "the rest": 4}, "shares_of_the_highest_filled_state_percent": {"Rh 4d": 54, "O 2p": 42, "Ba 5d": 1, "the rest": 2}, "shares_of_the_lowest_empty_state_percent": {"Mo 4d": 56, "O 2p": 25, "Ba 5d": 9, "Rh 4d": 6, "the rest": 4}}, "structure": {"cell": {"a": 5.721, "c": 14.302}, "sites": [["Ba", "2b", 0, 0, 0.25], ["Ba", "4f", "1/3", "2/3", 0.0971], ["Rh", "4f", "1/3", "2/3", 0.6561], ["Mo", "2a", 0, 0, 0], ["O", "6h", 0.515, 0.03, 0.25], ["O", "12k", 0.1592, 0.3184, 0.5768]], "relaxed_in": "r²SCAN", "starting_structure": "a guess, made by putting other elements into another crystal's structure, and relaxing or resizing it with learned potentials"}, "ground_state": {"method": "r²SCAN", "program": "our DFT code", "energy_above_hull_meV_per_atom": 0, "magnetic_order": "none"}, "notes_on_the_results": {"notes": ["The highest energy at which Ba 5p holds most of the states is −11.54 eV, and the next band begins 4.30 eV above that."]}, "run_times": {"this_property": ["Our DFT code, r²SCAN single point with density of states, 2 runs (30 atoms, 75 k-points, 484-point k-mesh for the density of states): 31 to 33 s each on 16 vCPUs (AMD EPYC).", "Of these, the runs added for the analysis of the shells (methods run: r²SCAN) used 8.3 vCPU-minutes.", "Of these, the runs added for the analysis of the band edges (methods run: r²SCAN) used 8.8 vCPU-minutes.", "A calculation may also rest on runs that weren't added for it."]}}